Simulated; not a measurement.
{"material": "P6₃/mmc WSe₂(0001) on R-3m Ba₃As₂O₈(0001)", "family": "junctions of semiconductors and insulators", "design": {"substrate": "Ba3As2O8", "film": "WSe2", "fit": 1}, "method": "One abrupt interface between two stoichiometric slabs in vacuum, at 0 K, with the film strained to the substrate. Indices are on the axes of each space group's standard setting. Each crystal was relaxed beforehand in r²SCAN+rVV10 in VASP. The learned potential PET-MAD ranked its faces and endings, and with D3 chose the arrangement, and but for magnetic metals and some other magnets set the film's thinning and inner displacements and each slab's far face, which DFT holds as they are. r²SCAN+rVV10 in our DFT code (PAW, 480 eV, dipole correction) relaxed up to 6 Å on each side of the interface, and the same atoms of each slab alone, for up to three pairs of endings. The values are those of the pair with the highest work of separation less the cost of its two cuts, which is the potential's less what the bare slabs gain in DFT. Band edges are those of the unstrained bulk crystals in HSE06, plus any spin–orbit shift from r²SCAN in VASP, lined up by the atoms' potentials in each slab's middle, and followed to the interface along any field there.", "check_against_measurements": {"summary": "The valence offsets were compared with published measurements on 103 pairs, whatever face was measured, and the conduction offsets on 40, many of them derived from measured gaps. They were 0.91 and 0.93 eV off (root mean square). Half of the valence offsets were within 0.38 eV, but 19 missed by over 1 eV, and the worst by 3.9 eV. Sorted afterwards, those with a face that is said to be made neutral by a partly filled plane, or with a warning of a field, did no better than predicting no change, and those with a gap of over 6 eV were about 1.2 eV off. The work and the dipole are unchecked. About a fifth of the library was added after this comparison: most of its magnets, ordered alloys and semimetals, every crystal of over 24 atoms, and those with Pr, Nd or a noble gas.", "properties": {"valence offset": {"bar": "missed, with a mean error in a change of 0.92 eV, against a bar of 0.35 and 1.76 for predicting no change", "least_change_taken_as_resolved": "0.95 eV"}, "conduction offset": {"bar": "missed, with a mean error in a change of 0.70 eV, against a bar of 0.35 and 1.42 for predicting no change", "least_change_taken_as_resolved": "0.95 eV"}}}, "known_limit": "Our DFT code often warns that a k-mesh, which is shifted off Γ, lacks the crystal's symmetry. For 107 bulk crystals with that warning, the HSE06 gaps were within 0.1 eV of VASP's. Its effect on the slabs is untested.", "warnings": ["Nothing tests how far the two crystals would react in time, or whether this interface could be grown. Other faces, endings or oxygen contents can give very different values."], "substrate": {"formula": "Ba3As2O8", "space_group": "R-3m", "lattice_lengths_A": [5.752, 5.752, 21.204], "face": "(0001)", "cells_in_the_ending": 1, "outer_planes_before_relaxing": "Ba, O₃ at 0.6 Å, As at 1.1 Å, BaO₂ at 2.7 Å", "on_the_relaxed_bare_face": "each element's outermost atom lies at a depth of 0.0 Å for Ba, 0.4 Å for O and 1.0 Å for As", "hse06_gap_eV": 6.27, "r2scan_rvv10_gap_without_spin_orbit_coupling_eV": 5.1, "spin_orbit_coupling_included": true, "bare_ionisation_energy_eV": 5.75, "bare_electron_affinity_eV": -0.52}, "film": {"formula": "WSe2", "space_group": "P6_3/mmc", "lattice_lengths_A": [3.299, 3.299, 13.083], "face": "(0001)", "cells_in_the_ending": 1, "outer_planes_before_relaxing": "Se, W at 1.7 Å", "on_the_relaxed_bare_face": "each element's outermost atom lies at a depth of 0.0 Å for Se and 1.7 Å for W", "note": "The lattice lengths are the unstrained crystal's, and the bare levels the strained film's.", "hse06_gap_eV": 1.42, "r2scan_rvv10_gap_without_spin_orbit_coupling_eV": 1.12, "spin_orbit_coupling_included": true, "bare_ionisation_energy_eV": 5.15, "bare_electron_affinity_eV": 3.73}, "fit": "3 cells of WSe₂(0001) on 1 of Ba₃As₂O₈(0001), with [01-10] along [1-210], in 28.7 Å² and 75 atoms; the film is strained by +0.7% and +0.7% in the plane and +0.0% along its normal", "values": {"valence_offset_eV": 0.92, "conduction_offset_eV": -3.94, "work_of_separation_J_per_m2": 0.32, "shortest_distance_across_A": 3.59, "interface_dipole_eV": 0.32, "alignment": "straddling (type I), with the lower conduction edge in WSe₂ and the higher valence edge in WSe₂"}, "standard_errors": {}, "definitions": {"valence_offset_eV": "The film's valence edge less the substrate's.", "conduction_offset_eV": "The film's conduction edge less the substrate's.", "work_of_separation_J_per_m2": "The energy to part the interface into two relaxed slabs, with the film still strained.", "shortest_distance_across_A": "The shortest distance between an atom of the substrate and one of the film.", "interface_dipole_eV": "How far joining raises the film's levels against the substrate's, from where a common vacuum level puts them."}, "search": ["the learned potential PET-MAD, with D3's dispersion, relaxed 32 placings, and has a work of separation of 0.39 J/m² for this one", "Ba₃As₂O₈ ends, before relaxing and in one cell of its face, in Ba, O₃ at 0.6 Å, As at 1.1 Å, BaO₂ at 2.7 Å", "WSe₂ ends, before relaxing and in one cell of its face, in Se, W at 1.7 Å"], "other_endings": [], "bonding": "shortest distance across 3.59 Å (Se–O, the film's atom first); contacts within 1.17 times their covalent radii and 0.7 Å of both atoms' shortest: Se–Ba 10.5 per nm² at 3.60–3.62 Å", "structure": {"cell_A": [[5.752, 0.0, 0.0], [-2.876, 4.981, 0.0], [0.0, 0.0, 60.48]], "symbols": "Ba O O O As O Ba O As O O O Ba Ba O O O As O Ba O As O O O Ba Ba O O O As O Ba O As O O O Ba Se W Se Se W Se Se W Se Se W Se Se W Se Se W Se Se W Se Se W Se Se W Se Se W Se Se W Se Se W Se", "substrate_atoms": 39, "positions_from_the_learned_potential_A": [[-2.87, 4.98, 7.54], [4.26, 2.44, 7.98], [1.51, 2.47, 7.98], [2.86, 0.08, 7.97], [2.88, 1.66, 8.57], [2.88, 4.98, 10.0], [0.0, 3.33, 10.06], [2.88, 1.65, 10.27], [-2.88, 4.98, 11.69], [1.49, 4.18, 12.25], [-1.49, 4.18, 12.25], [-0.0, 1.6, 12.25], [2.88, 1.66, 12.82], [-0.0, 3.32, 14.46], [1.39, 0.8, 15.03], [4.36, 0.8, 15.03], [2.88, 3.38, 15.03], [-0.0, 0.0, 15.61], [0.0, 3.32, 17.04], [2.88, 1.66, 17.17], [2.88, 4.98, 17.31], [-0.0, 3.32, 18.74], [-1.39, 2.52, 19.32], [1.39, 2.52, 19.32], [0.0, 4.92, 19.32], [-0.0, 0.0, 19.89], [2.88, 1.66, 21.53], [1.39, 4.12, 22.08], [-1.38, 4.13, 22.08], [-0.01, 1.72, 22.06], [-0.0, 3.32, 22.64], [2.89, 1.63, 24.08], [-0.01, 0.02, 24.29], [0.0, 3.3, 24.33], [2.88, 1.66, 25.77], [1.55, 0.79, 26.36], [4.29, 0.96, 26.38], [2.78, 3.25, 26.34], [0.0, 3.32, 26.82], [2.87, 1.65, 52.94], [0.95, 4.97, 51.28], [2.86, 1.65, 49.63], [0.94, 4.98, 46.31], [2.86, 1.66, 44.65], [0.94, 4.98, 42.99], [2.85, 1.65, 39.76], [0.93, 4.97, 38.1], [2.85, 1.65, 36.44], [3.81, 0.01, 33.16], [2.85, 1.67, 31.5], [3.81, 0.02, 29.85], [-0.01, 3.31, 52.94], [0.95, 1.65, 51.28], [-0.01, 3.31, 49.63], [0.94, 1.66, 46.31], [-0.02, 3.32, 44.65], [0.94, 1.66, 42.99], [-0.03, 3.31, 39.76], [0.93, 1.65, 38.1], [-0.03, 3.31, 36.44], [0.93, 1.67, 33.16], [-0.03, 3.33, 31.51], [0.94, 1.67, 29.85], [2.87, 4.97, 52.94], [3.82, 3.31, 51.28], [2.86, 4.97, 49.63], [3.82, 3.32, 46.31], [2.86, 4.98, 44.65], [3.81, 3.32, 42.99], [2.85, 4.97, 39.76], [3.81, 3.31, 38.1], [2.85, 4.97, 36.44], [3.81, 3.33, 33.16], [5.73, 0.01, 31.5], [3.8, 3.33, 29.85]], "relaxed_positions_A": [[-2.87, 4.98, 7.54], [4.26, 2.44, 7.98], [1.51, 2.47, 7.98], [2.86, 0.08, 7.97], [2.88, 1.66, 8.57], [2.88, 4.98, 10.0], [0.0, 3.33, 10.06], [2.88, 1.65, 10.27], [-2.88, 4.98, 11.69], [1.49, 4.18, 12.25], [-1.49, 4.18, 12.25], [0.0, 1.6, 12.25], [2.88, 1.66, 12.82], [0.0, 3.32, 14.46], [1.39, 0.8, 15.03], [4.36, 0.8, 15.03], [2.88, 3.38, 15.03], [0.0, 0.0, 15.61], [0.0, 3.32, 17.04], [2.88, 1.66, 17.17], [2.88, 4.98, 17.31], [0.0, 3.32, 18.74], [-1.39, 2.52, 19.32], [1.39, 2.52, 19.32], [0.0, 4.92, 19.32], [0.0, 0.0, 19.89], [2.88, 1.66, 21.53], [1.39, 4.12, 22.09], [-1.39, 4.12, 22.1], [-0.0, 1.72, 22.08], [-0.0, 3.32, 22.65], [2.88, 1.64, 24.11], [-0.01, 0.02, 24.29], [0.01, 3.3, 24.34], [2.88, 1.66, 25.8], [1.54, 0.8, 26.4], [4.29, 0.95, 26.41], [2.79, 3.25, 26.38], [-0.0, 3.32, 26.79], [2.87, 1.67, 52.89], [0.95, 4.99, 51.24], [2.86, 1.67, 49.58], [0.94, 5.0, 46.26], [2.86, 1.68, 44.6], [0.94, 5.0, 42.94], [2.85, 1.67, 39.72], [0.93, 4.99, 38.06], [2.85, 1.67, 36.4], [3.81, 0.01, 33.16], [2.85, 1.67, 31.5], [3.81, 0.02, 29.84], [-0.01, 3.33, 52.89], [0.95, 1.67, 51.24], [-0.01, 3.33, 49.58], [0.94, 1.68, 46.26], [-0.02, 3.34, 44.6], [0.94, 1.68, 42.94], [-0.03, 3.33, 39.72], [0.93, 1.67, 38.06], [-0.03, 3.33, 36.4], [0.93, 1.67, 33.16], [-0.03, 3.33, 31.5], [0.94, 1.66, 29.84], [2.87, 4.99, 52.89], [3.82, 3.33, 51.24], [2.86, 4.99, 49.58], [3.82, 3.34, 46.26], [2.86, 5.0, 44.6], [3.82, 3.34, 42.94], [2.85, 4.99, 39.72], [3.81, 3.33, 38.06], [2.85, 4.99, 36.4], [3.81, 3.33, 33.16], [5.73, 0.01, 31.5], [3.8, 3.33, 29.84]], "largest_force_eV_per_A": 0.068}, "run_times": ["structure search with the learned potential PET-MAD and D3 (75 atoms): 152 s on 16 vCPUs (AMD EPYC).", "r²SCAN+rVV10 potentials and edges of a bulk crystal in our DFT code, 2 runs (6 to 13 atoms): 6 to 8 s each on 16 vCPUs (AMD EPYC).", "HSE06 band edges of a bulk crystal in our DFT code, 2 runs (6 to 13 atoms): 15 s each on 16 vCPUs (AMD EPYC).", "r²SCAN+rVV10 relaxation of a slab in our DFT code, 3 runs (36 to 75 atoms): 48 to 426 s each on 16 vCPUs (AMD EPYC, Intel Xeon).", "r²SCAN+rVV10 single point of a slab in our DFT code, 3 runs (36 to 75 atoms): 27 to 99 s each on 16 vCPUs (AMD EPYC, Intel Xeon)."]}